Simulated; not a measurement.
{"material": "P3₁21 BaZnO₂(01-12) on F-43m CuI(110)", "family": "junctions of semiconductors and insulators", "design": {"substrate": "CuI", "film": "BaZnO2", "fit": 1}, "method": "One abrupt interface between two stoichiometric slabs in vacuum, at 0 K, with the film strained to the substrate. Indices are on the axes of each space group's standard setting. Each crystal was relaxed beforehand in r²SCAN+rVV10 in VASP. The learned potential PET-MAD ranked its faces and endings, and with D3 chose the arrangement, and but for magnetic metals and some other magnets set the film's thinning and inner displacements and each slab's far face, which DFT holds as they are. r²SCAN+rVV10 in our DFT code (PAW, 480 eV, dipole correction) relaxed up to 6 Å on each side of the interface, and the same atoms of each slab alone, for up to three pairs of endings. The values are those of the pair with the highest work of separation less the cost of its two cuts, which is the potential's less what the bare slabs gain in DFT. Band edges are those of the unstrained bulk crystals in HSE06, plus any spin–orbit shift from r²SCAN in VASP, lined up by the atoms' potentials in each slab's middle, and followed to the interface along any field there.", "check_against_measurements": {"summary": "The valence offsets were compared with published measurements on 103 pairs, whatever face was measured, and the conduction offsets on 40, many of them derived from measured gaps. They were 0.91 and 0.93 eV off (root mean square). Half of the valence offsets were within 0.38 eV, but 19 missed by over 1 eV, and the worst by 3.9 eV. Sorted afterwards, those with a face that is said to be made neutral by a partly filled plane, or with a warning of a field, did no better than predicting no change, and those with a gap of over 6 eV were about 1.2 eV off. The work and the dipole are unchecked. About a fifth of the library was added after this comparison: most of its magnets, ordered alloys and semimetals, every crystal of over 24 atoms, and those with Pr, Nd or a noble gas.", "properties": {"valence offset": {"bar": "missed, with a mean error in a change of 0.92 eV, against a bar of 0.35 and 1.76 for predicting no change", "least_change_taken_as_resolved": "0.95 eV"}, "conduction offset": {"bar": "missed, with a mean error in a change of 0.70 eV, against a bar of 0.35 and 1.42 for predicting no change", "least_change_taken_as_resolved": "0.95 eV"}}}, "known_limit": "Our DFT code often warns that a k-mesh, which is shifted off Γ, lacks the crystal's symmetry. For 107 bulk crystals with that warning, the HSE06 gaps were within 0.1 eV of VASP's. Its effect on the slabs is untested.", "warnings": ["Nothing tests how far the two crystals would react in time, or whether this interface could be grown. Other faces, endings or oxygen contents can give very different values."], "caution": "Some of these results are doubtful; see the notes after them.", "substrate": {"formula": "CuI", "space_group": "F-43m", "lattice_lengths_A": [5.985, 5.985, 5.985], "face": "(110)", "cells_in_the_ending": 1, "outer_planes_before_relaxing": "CuI, CuI at 2.1 Å", "on_the_relaxed_bare_face": "each element's outermost atom lies at a depth of 0.0 Å for I and 1.3 Å for Cu", "hse06_gap_eV": 2.56, "r2scan_rvv10_gap_without_spin_orbit_coupling_eV": 1.67, "spin_orbit_coupling_included": true, "bare_ionisation_energy_eV": 5.43, "bare_electron_affinity_eV": 2.88}, "film": {"formula": "BaZnO2", "space_group": "P3_121", "lattice_lengths_A": [5.863, 5.863, 6.701], "face": "(01-12)", "cells_in_the_ending": 1, "outer_planes_before_relaxing": "O, O at 0.3 Å, Ba₃Zn₂O at 1.2 Å, ZnO at 1.5 Å (the cut goes through a plane of O₂, and leaves it partly filled, with O)", "on_the_relaxed_bare_face": "each element's outermost atom lies at a depth of 0.0 Å for O, 0.8 Å for Ba and 1.0 Å for Zn", "note": "The lattice lengths are the unstrained crystal's, and the bare levels the strained film's.", "hse06_gap_eV": 3.98, "r2scan_rvv10_gap_without_spin_orbit_coupling_eV": 2.82, "spin_orbit_coupling_included": true, "bare_ionisation_energy_eV": 5.82, "bare_electron_affinity_eV": 1.84}, "fit": "1 cell of BaZnO₂(01-12) on 3 of CuI(110), with [2-1-10] along [001], in 76.0 Å² and 138 atoms; the film is strained by +4.4% and +2.1% in the plane and −2.7% along its normal", "values": {"valence_offset_eV": -1.13, "conduction_offset_eV": 0.3, "work_of_separation_J_per_m2": 0.84, "shortest_distance_across_A": 1.87, "interface_dipole_eV": -0.74, "alignment": "straddling (type I), with the lower conduction edge in CuI and the higher valence edge in CuI"}, "standard_errors": {}, "definitions": {"valence_offset_eV": "The film's valence edge less the substrate's.", "conduction_offset_eV": "The film's conduction edge less the substrate's.", "work_of_separation_J_per_m2": "The energy to part the interface into two relaxed slabs, with the film still strained.", "shortest_distance_across_A": "The shortest distance between an atom of the substrate and one of the film.", "interface_dipole_eV": "How far joining raises the film's levels against the substrate's, from where a common vacuum level puts them."}, "search": ["the learned potential PET-MAD, with D3's dispersion, relaxed 32 placings, and has a work of separation of 0.87 J/m² for this one", "CuI ends, before relaxing and in one cell of its face, in CuI, CuI at 2.1 Å", "BaZnO₂ ends, before relaxing and in one cell of its face, in O, O at 0.3 Å, Ba₃Zn₂O at 1.2 Å, ZnO at 1.5 Å (the cut goes through a plane of O₂, and leaves it partly filled, with O)", "BaZnO₂ is chiral, and the search may have laid it in either hand"], "other_endings": [], "bonding": "shortest distance across 1.87 Å (O–Cu, the film's atom first); contacts within 1.17 times their covalent radii and 0.7 Å of both atoms' shortest: O–Cu 3.9 per nm² at 1.87–1.89 Å, Ba–I 7.9 per nm² at 3.47–3.60 Å", "structure": {"cell_A": [[0.0, 5.985, 0.0], [-12.696, 0.0, 0.0], [0.0, 0.0, 50.4]], "symbols": "Cu I Cu I Cu I Cu I Cu I Cu I Cu I Cu I Cu I Cu I Cu I Cu I Cu I Cu I Cu I Cu I Cu I Cu I Cu I Cu I Cu I Cu I Cu I Cu I Cu I Cu I Cu I O O Zn O Ba Ba Zn Ba O Zn O O O O Zn O Ba Ba Zn Ba O Zn O O O O Zn O Ba Ba Zn Ba O Zn O O O O Zn O Ba Ba Zn Ba O Zn O O O O Zn O Ba Ba Zn Ba O Zn O O O O Zn O Ba Ba Zn Ba O Zn O O O O Zn O Ba Ba Zn Ba O Zn O O", "substrate_atoms": 54, "positions_from_the_learned_potential_A": [[-8.48, 0.67, 8.1], [-6.36, 1.43, 6.9], [-6.33, 2.72, 9.09], [-8.45, 4.35, 9.22], [-8.46, 5.94, 11.22], [-6.34, 1.45, 11.34], [-6.35, 2.99, 13.42], [-8.46, 4.49, 13.42], [-8.46, 0.0, 15.53], [-6.35, 1.5, 15.53], [-6.35, 2.99, 17.65], [-8.46, 4.49, 17.65], [-8.46, 0.01, 19.76], [-6.33, 1.47, 19.73], [-6.37, 2.98, 21.81], [-8.46, 4.48, 21.88], [-8.47, 5.33, 24.24], [-6.4, 1.5, 23.88], [-4.25, 0.67, 8.1], [-2.13, 1.43, 6.9], [-2.09, 2.72, 9.09], [-4.22, 4.35, 9.22], [-4.23, 5.94, 11.22], [-2.11, 1.45, 11.34], [-2.12, 2.99, 13.42], [-4.23, 4.49, 13.42], [-4.23, 0.0, 15.53], [-2.12, 1.5, 15.53], [-2.12, 2.99, 17.65], [-4.23, 4.49, 17.65], [-4.24, 5.93, 19.82], [-2.14, 1.46, 19.73], [-2.17, 2.94, 21.85], [-4.26, 4.45, 21.98], [-4.48, 5.35, 24.36], [-2.17, 1.2, 23.76], [-0.02, 0.67, 8.1], [-10.6, 1.43, 6.9], [-10.56, 2.72, 9.09], [-12.68, 4.35, 9.22], [-12.69, 5.94, 11.22], [-10.58, 1.45, 11.34], [-10.58, 2.99, 13.42], [0.0, 4.49, 13.42], [0.0, 0.0, 15.53], [-10.58, 1.5, 15.53], [-10.58, 2.99, 17.65], [0.0, 4.49, 17.65], [-0.02, 5.97, 19.78], [-10.59, 1.46, 19.7], [-10.55, 3.0, 21.76], [-0.02, 4.39, 21.85], [-12.48, 5.33, 24.14], [-10.54, 1.38, 23.73], [-1.01, 0.78, 43.5], [-9.59, 3.41, 43.14], [-9.19, 5.04, 42.5], [-3.68, 5.48, 42.47], [-3.0, 2.05, 42.7], [-11.74, 2.12, 42.75], [-5.41, 4.87, 42.27], [-7.61, 2.09, 42.47], [-7.2, 5.4, 42.3], [-1.55, 5.37, 42.44], [-1.08, 3.68, 41.67], [-9.92, 0.47, 41.54], [-5.25, 3.13, 41.3], [-1.5, 0.61, 40.54], [-0.91, 2.37, 40.11], [-7.99, 2.46, 39.91], [-7.61, 5.14, 39.69], [-3.35, 4.99, 39.85], [-9.8, 1.66, 39.91], [-12.02, 5.2, 39.94], [-11.58, 2.44, 39.82], [-5.93, 2.37, 39.68], [-5.47, 0.63, 38.98], [-1.68, 3.29, 38.61], [-9.52, 0.34, 38.39], [-5.83, 3.62, 38.04], [-5.34, 5.37, 37.41], [-12.39, 5.46, 37.29], [-12.02, 2.18, 37.17], [-7.84, 2.07, 37.17], [-1.48, 4.63, 37.17], [-3.65, 2.16, 37.18], [-3.28, 5.43, 37.08], [-10.35, 5.39, 36.94], [-9.89, 3.63, 36.29], [-6.13, 0.28, 35.92], [-1.25, 3.33, 35.67], [-10.26, 0.63, 35.32], [-9.76, 2.38, 34.69], [-4.11, 2.47, 34.57], [-3.74, 5.17, 34.45], [-12.26, 5.06, 34.45], [-5.9, 1.64, 34.45], [-8.08, 5.15, 34.46], [-7.7, 2.44, 34.36], [-2.07, 2.4, 34.22], [-1.62, 0.64, 33.56], [-10.55, 3.28, 33.2], [-5.67, 0.34, 32.95], [-1.98, 3.62, 32.6], [-1.49, 5.37, 31.97], [-8.54, 5.46, 31.85], [-8.17, 2.18, 31.73], [-3.99, 2.07, 31.73], [-10.33, 4.63, 31.73], [-12.5, 2.16, 31.74], [-12.12, 5.43, 31.64], [-6.49, 5.39, 31.5], [-6.04, 3.63, 30.84], [-2.28, 0.28, 30.48], [-10.06, 3.25, 30.32], [-6.47, 0.64, 29.82], [-5.91, 2.41, 29.26], [-0.17, 2.38, 29.19], [-0.05, 5.19, 28.98], [-8.46, 4.98, 29.08], [-2.06, 1.85, 29.02], [-4.07, 5.19, 28.84], [-3.91, 2.48, 29.09], [-10.88, 2.29, 28.88], [-10.35, 0.58, 28.13], [-6.65, 3.32, 27.67], [-2.1, 0.81, 27.37], [-10.55, 3.49, 27.35], [-10.51, 5.26, 26.62], [-4.82, 5.31, 26.2], [-4.06, 2.38, 26.43], [-0.08, 2.36, 26.35], [-6.59, 4.81, 26.37], [-8.61, 2.09, 26.51], [-8.43, 5.32, 26.13], [-1.69, 5.37, 26.23], [-2.06, 3.78, 27.1], [-12.37, 5.47, 26.0]], "relaxed_positions_A": [[-8.48, 0.67, 8.1], [-6.36, 1.43, 6.9], [-6.33, 2.72, 9.09], [-8.45, 4.35, 9.22], [-8.46, 5.94, 11.22], [-6.34, 1.45, 11.34], [-6.35, 2.99, 13.42], [-8.46, 4.49, 13.42], [-8.46, 0.0, 15.53], [-6.35, 1.5, 15.53], [-6.35, 2.99, 17.65], [-8.46, 4.49, 17.65], [-8.46, 0.01, 19.77], [-6.33, 1.46, 19.72], [-6.37, 2.97, 21.79], [-8.45, 4.49, 21.89], [-8.46, 5.37, 24.24], [-6.41, 1.5, 23.87], [-4.25, 0.67, 8.1], [-2.13, 1.43, 6.9], [-2.09, 2.72, 9.09], [-4.22, 4.35, 9.22], [-4.23, 5.94, 11.22], [-2.11, 1.45, 11.34], [-2.12, 2.99, 13.42], [-4.23, 4.49, 13.42], [-4.23, 0.0, 15.53], [-2.12, 1.5, 15.53], [-2.12, 2.99, 17.65], [-4.23, 4.49, 17.65], [-4.23, 5.92, 19.83], [-2.14, 1.47, 19.72], [-2.17, 2.95, 21.85], [-4.27, 4.46, 21.99], [-4.51, 5.38, 24.36], [-2.17, 1.19, 23.75], [-0.02, 0.67, 8.1], [-10.6, 1.43, 6.9], [-10.56, 2.72, 9.09], [-12.68, 4.35, 9.22], [-12.69, 5.94, 11.22], [-10.58, 1.45, 11.34], [-10.58, 2.99, 13.42], [0.0, 4.49, 13.42], [0.0, 0.0, 15.53], [-10.58, 1.5, 15.53], [-10.58, 2.99, 17.65], [0.0, 4.49, 17.65], [-0.02, 5.97, 19.79], [-10.59, 1.45, 19.69], [-10.54, 3.0, 21.75], [-0.02, 4.39, 21.87], [-12.48, 5.36, 24.15], [-10.54, 1.39, 23.73], [-1.0, 0.78, 43.5], [-9.58, 3.41, 43.14], [-9.19, 5.05, 42.51], [-3.67, 5.48, 42.47], [-2.99, 2.06, 42.7], [-11.74, 2.12, 42.75], [-5.4, 4.87, 42.28], [-7.6, 2.09, 42.47], [-7.19, 5.4, 42.31], [-1.54, 5.37, 42.44], [-1.08, 3.68, 41.68], [-9.91, 0.47, 41.54], [-5.24, 3.13, 41.31], [-1.49, 0.61, 40.54], [-0.9, 2.37, 40.12], [-7.98, 2.46, 39.92], [-7.6, 5.14, 39.69], [-3.34, 5.0, 39.85], [-9.79, 1.66, 39.91], [-12.01, 5.2, 39.94], [-11.57, 2.44, 39.82], [-5.92, 2.37, 39.68], [-5.46, 0.63, 38.98], [-1.67, 3.3, 38.62], [-9.51, 0.34, 38.4], [-5.83, 3.62, 38.05], [-5.33, 5.37, 37.41], [-12.38, 5.46, 37.3], [-12.01, 2.18, 37.18], [-7.83, 2.07, 37.17], [-1.47, 4.63, 37.18], [-3.64, 2.16, 37.18], [-3.27, 5.43, 37.08], [-10.34, 5.39, 36.94], [-9.88, 3.63, 36.29], [-6.12, 0.28, 35.92], [-1.24, 3.33, 35.68], [-10.25, 0.63, 35.33], [-9.75, 2.38, 34.69], [-4.1, 2.47, 34.58], [-3.73, 5.17, 34.46], [-12.26, 5.06, 34.45], [-5.89, 1.64, 34.46], [-8.07, 5.15, 34.46], [-7.69, 2.44, 34.36], [-2.06, 2.4, 34.22], [-1.61, 0.64, 33.57], [-10.54, 3.28, 33.2], [-5.66, 0.34, 32.96], [-1.97, 3.62, 32.61], [-1.48, 5.37, 31.97], [-8.53, 5.46, 31.86], [-8.16, 2.18, 31.74], [-3.98, 2.07, 31.73], [-10.32, 4.63, 31.74], [-12.49, 2.16, 31.74], [-12.11, 5.43, 31.64], [-6.48, 5.39, 31.5], [-6.03, 3.63, 30.85], [-2.27, 0.28, 30.48], [-10.05, 3.25, 30.31], [-6.46, 0.63, 29.81], [-5.9, 2.41, 29.27], [-0.17, 2.39, 29.19], [-0.02, 5.19, 29.0], [-8.45, 4.98, 29.1], [-2.05, 1.84, 29.04], [-4.06, 5.2, 28.84], [-3.9, 2.48, 29.09], [-10.88, 2.29, 28.89], [-10.35, 0.57, 28.12], [-6.65, 3.32, 27.67], [-2.1, 0.82, 27.38], [-10.55, 3.47, 27.34], [-10.51, 5.25, 26.62], [-4.83, 5.31, 26.2], [-4.06, 2.38, 26.45], [-0.09, 2.38, 26.36], [-6.6, 4.79, 26.36], [-8.61, 2.08, 26.54], [-8.44, 5.3, 26.13], [-1.68, 5.38, 26.23], [-2.07, 3.79, 27.09], [-12.37, 5.46, 26.01]], "largest_force_eV_per_A": 0.049}, "notes_on_the_results": {"warnings": ["BaZnO₂'s bare levels, and so the dipole, are those of its partly filled plane, and may be far from a real surface's. So may the line-up, where the crystals hardly bond.", "The joined cell has rearranged, moving an atom of O in BaZnO₂ by 1.8 Å, and another search could end elsewhere.", "The crystals have begun to react or mix, and the values include that. These atoms have lost at least half of their shortest bonds to their own crystal, and are bonded to the other: 1 O of BaZnO₂ (from Zn to Cu).", "Alone, the slab of CuI has rearranged, moving an atom of Cu by 1.3 Å. Its bare levels are that slab's, and the work is measured against it."]}, "run_times": ["structure search with the learned potential PET-MAD and D3 (138 atoms): 291 s on 16 vCPUs (Intel Xeon).", "r²SCAN+rVV10 potentials and edges of a bulk crystal in our DFT code, 2 runs (2 to 12 atoms): 10 to 13 s each on 16 vCPUs (Intel Xeon).", "HSE06 band edges of a bulk crystal in our DFT code, 2 runs (2 to 12 atoms): 7 to 13 s each on 16 vCPUs (AMD EPYC).", "r²SCAN+rVV10 relaxation of a slab in our DFT code, 3 runs (54 to 138 atoms): 64 to 1,682 s each on 16 vCPUs (Intel Xeon).", "r²SCAN+rVV10 single point of a slab in our DFT code, 3 runs (54 to 138 atoms): 78 to 301 s each on 16 vCPUs (AMD EPYC, Intel Xeon)."]}